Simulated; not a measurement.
{"formula": "VNi15In4", "space_group": "P4/mmm", "property": "magnetocrystalline anisotropy and orbital moments", "method": {"name": "r²SCAN with spin–orbit coupling, in the projected form, by second variation, summed by tetrahedra, without the spins' canting", "program": "dft", "known_error": "On 20 ferromagnetic metals in our tests, given their measured structures and orders, it had the measured easy direction for 16 and the anisotropy constant within a factor of two for 10, but another order can reverse its sign. r²SCAN has no unique form for spins that can tilt. On 60 random magnets with small cells, in the DFT code but with smearing, older PAW data and coarser k-meshes, the spin–orbit part in its multicollinear form, which we trust less, differed from the projected form's by a median of 21%, and had the other sign for 6."}, "notes": ["These values belong to the calculated collinear order, which may well not be the real one, and another order would have others.", "The anisotropy is for 0 K, and includes the dipolar energy. We haven't tested the orbital moments against measurements.", "An element's sites are numbered as they come in the structure."], "caution": "The crystal's structure or ground state is in some doubt; see the notes after the results.", "structure": {"cell": {"a": 3.663, "c": 18.269}, "sites": [["V", "1a", 0, 0, 0], ["Ni", "1c", 0.5, 0.5, 0], ["Ni", "2e", 0, 0.5, 0.5], ["Ni", "2h", 0.5, 0.5, 0.193], ["Ni", "2h", 0.5, 0.5, 0.3972], ["Ni", "4i", 0, 0.5, 0.0889], ["Ni", "4i", 0, 0.5, 0.2955], ["In", "2g", 0, 0, 0.1935], ["In", "2g", 0, 0, 0.3976]], "relaxed_in": "r²SCAN", "starting_structure": "a guess, made by putting other elements into a known structure and scaling its cell"}, "values": {"anisotropy_constant_MJ_per_m3": 0.057, "anisotropy_energy_meV_per_magnetic_atom": 0.011, "easy_axis": "c", "direction_is_clear_of_the_k_point_error": true, "spin_magnetisation_T": 0.13, "orbital_moments_μB": {"spins along c": {"Ni1": 0.004, "Ni2": 0.029, "Ni3": 0.008, "Ni4": 0.021, "Ni5": 0.002, "Ni6": 0.023}, "spins along a": {"Ni1": 0.003, "Ni2": 0.026, "Ni3": 0.012, "Ni4": 0.028, "Ni5": 0.002, "Ni6": 0.022}}}, "ground_state": {"method": "r²SCAN", "program": "dft", "energy_above_hull_meV_per_atom": 45, "magnetic_order": "ferromagnetic", "kind_of_order_is_decided_in_this_method": false}, "notes_on_the_results": {"notes": ["Spin–orbit coupling is added to the collinear state by second variation. In r²SCAN the spin moments within atomic spheres are V −0.11, Ni1 0.08, Ni2 0.41, Ni3 0.14, Ni4 0.39, Ni5 0.03, Ni6 0.33 μB.", "The easy axis is c. Spins at right angles to it, along a, cost 0.0109 meV per magnetic atom more, so K = 0.057 MJ/m³, to within about 0.016 from the k-points and how they are summed.", "In meV per magnetic atom, the energy along a less that along c is made of +0.0055 from spin–orbit coupling in second variation with smearing, +0.0061 from removing the smearing and −0.0007 from the dipolar fields between the atoms (without a sample's shape). Half the change in each element's spin–orbit energy is V −0.0002, Ni +0.0060, In −0.0004. That splits what two elements cause together equally between them, and would add up to the first part if second order were exact. The shares leave out what removing the smearing adds, so they are at best a rough guide to which element causes the anisotropy.", "Orbital moments are means over a site's atoms, projected on orthogonalised (Löwdin) atomic orbitals, in second variation, and positive where parallel to the atom's spin.", "The anisotropy field 2|K|/M would be 1.12 T and the hardness 2.09, but no field, magnetic hardness or energy product is given as a value where μ₀M is under 0.2 T.", "The dipolar part is summed over the spin density of the run without spin–orbit coupling. It leaves out each atom's field on itself, taking an atom to be all the points that lie nearest to it.", "In its projected form, r²SCAN sees the spin density only along the direction that is being tested, so a tilt of the spins away from that direction has no exchange field. Symmetry lets the spins cant when they lie along some of these directions. The projected form leaves out the energy of that canting, which can exceed the whole anisotropy, and reverse its sign.", "The finest k-mesh has 1,296 points. The directions' energies are summed on it by tetrahedra, which have no smearing but converge more slowly with the k-mesh. The density, the spin and orbital moments and the elements' shares have a Gaussian smearing of 0.1 eV. The PAW data and the cutoff, of 528 eV, are the defaults of the DFT code.", "The remaining notes are on the crystal's structure and ground state.", "The magnetic order is undecided, since the lowest states are too close to rank with confidence. DFT often gives a metal weak moments that the real one lacks, so this one's may not be real."]}, "run_times": {"this_property": ["r²SCAN single point (20 atoms, 162 k-points, spin-polarised): 64 s on 8 vCPUs (Intel Xeon).", "NumPy and SciPy, dipolar sum over the spin density: 16 s on 8 vCPUs (Intel Xeon).", "r²SCAN single point with force-theorem magnetic anisotropy, continued from the converged state, 2 runs (20 atoms, 162 k-points, spin-polarised): 2.6 min and 8.8 min (1,296-point k-mesh for the non-self-consistent bands) on 8 vCPUs (Intel Xeon).", "Together these used 1.7 vCPU-hours."]}}